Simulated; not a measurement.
{"formula": "RhPdSn2", "space_group": "Pmc2_1", "property": "Bader charges", "method": {"name": "r²SCAN, with Bader's analysis of the density", "program": "our DFT code", "known_error": "In our tests on over 100 crystals, our DFT code's and VASP's mean charges of an element differed by 0.01 e in the median, and by about 0.3 e at most, in perchlorates, where our DFT code's match a calculation with all the electrons."}, "notes": ["A Bader charge is not an oxidation state: in a salt it's usually smaller, and in an alloy it also counts how the atoms share the space.", "Our own script averages the atoms' charges, and gives any maximum of the density on a bond between two like atoms of a non-metal or metalloid to those atoms.", "Electrons between the atoms, as in an electride, count as an atom's unless the density has a maximum there.", "The values leave out spin–orbit coupling."], "values": {"mean_charges_e": {"Rh": -0.69, "Pd": -0.6, "Sn": 0.64}, "mean_basin_volumes_Å3": {"Rh": 19.1, "Pd": 19.4, "Sn": 18.8}}, "structure": {"cell": {"a": 3.926, "b": 6.585, "c": 5.887}, "sites": [["Rh", "2a", 0, 0.0438, 0], ["Pd", "2b", 0.5, 0.4473, 0.0157], ["Sn", "2a", 0, 0.3315, 0.312], ["Sn", "2b", 0.5, 0.1525, 0.7086]], "relaxed_in": "r²SCAN", "starting_structure": "a guess, made by putting other elements into another crystal's structure, and relaxing or resizing it with learned potentials"}, "ground_state": {"method": "r²SCAN", "program": "our DFT code", "energy_above_hull_meV_per_atom": 0, "magnetic_order": "none"}, "run_times": {"this_property": ["Our DFT code, r²SCAN single point with Bader charges (8 atoms, 540 k-points): 49 s on 4 vCPUs (AMD EPYC)."]}}